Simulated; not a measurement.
{"formula": "LiRaSb", "space_group": "P6_3/mmc", "property": "band gap", "method": {"name": "HSE06, without phonons or spin–orbit coupling, but for the values that name the coupling", "program": "dft", "known_error": "In our tests on 150 semiconductors to which it gave 1 to 4 eV, HSE06 missed the measured gap by 0.3 eV on average, and was up to about 1 eV too narrow in ionic ones."}, "notes": ["The change that spin–orbit coupling makes to the gap is from HSE06 made self-consistent with it.", "In our tests on 16 gaps under 4 eV, HSE06 with the coupling was 0.2 eV narrower than measured on average, and it can be 1 eV narrower in an ionic crystal.", "The remaining notes are on the crystal's structure and ground state.", "Nearly all the compounds of Ra from which the hull is built are copies of like elements' compounds, so a missing competing phase is likelier than usual."], "values": {"band_gap_eV": 1.37, "gap_type": "direct", "valence_top_at": "Γ", "conduction_bottom_at": "Γ", "least_direct_gap_eV": 1.37, "band_gap_with_spin_orbit_eV": 1.14, "least_direct_gap_with_spin_orbit_eV": 1.14}, "structure": {"cell": {"a": 4.97, "c": 9.514}, "sites": [["Li", "2c", "1/3", "2/3", 0.25], ["Ra", "2a", 0, 0, 0], ["Sb", "2d", "1/3", "2/3", 0.75]], "relaxed_in": "r²SCAN+rVV10", "starting_structure": "a guess, made by putting other elements into another crystal's structure, with its cell estimated from like compounds, by learned potentials and a fit to DFT's volumes"}, "ground_state": {"method": "r²SCAN+rVV10", "program": "dft", "energy_above_hull_meV_per_atom": 0, "band_gap_eV": 1.21, "band_gap_with_spin_orbit_eV": 1.01, "magnetic_order": "none"}, "run_times": {"this_property": ["HSE06 single point with band energies (6 atoms, 108 k-points, bands at 4 k-points): 20 s on 16 vCPUs (Intel Xeon).", "HSE06 single point (6 atoms, 32 k-points): 4 s on 16 vCPUs (AMD EPYC).", "HSE06+SOC single point (6 atoms, 32 k-points): 25 min on 16 vCPUs (Intel Xeon).", "Together these used 6.8 vCPU-hours."]}}